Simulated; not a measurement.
{"title": "Ordered monolayers of R–NH₂ (R = octadecyl) on bare tetragonal SrTiO₃(001), TiO₂-ended", "method": "Plane-wave PAW DFT in VASP 6.6.1, at 0 K with no vibrations. rev-vdW-DF2 relaxed the structures, and r²SCAN+rVV10, optB88-vdW and BEEF-vdW are single points on those. The three vdW-DFs use VASP's recommended PAW datasets at 500 eV, and r²SCAN+rVV10 harder ones at 600 eV. The single points have real-space projectors, a dipole correction and on a metal a finer mesh of k-points than the relaxations. Smearing is Gaussian, of 0.15 eV on a metal and otherwise 0.03, and energies are extrapolated to none. At each density, rigid molecules with extended chains were packed from random starts, the learned potential PET-MAD-S with D3 relaxed and varied the best of those, and DFT relaxed the lowest few. The free molecule is the lowest of up to four conformers, with its chain extended. A second search on the potential began from the lowest arrangements of the heads and their protons that it had found with ethyl tails.", "known_errors": "This kind of calculation missed our marks against measured monolayers, each of which was compared at its measured density, or else at the one with the lowest energy per molecule. For 33 layers the change of work function was off by 0.5 to 0.6 eV (69 to 87%, by the functional), mostly too negative, which is about as poor as guessing one value. Only 8 of those were measured from a clean face, and there rev-vdW-DF2 was off by 0.4 eV (56%). The tilts of 22 were off by 23° (109%), mostly too large. The thicknesses of 13 were off by 18%, and the densities of 18 by 19%, both mostly too small. The energies are unchecked. A second, harder search of 55 random layers found a packing over 0.1 eV lower for 3 of them, by up to 0.3 eV (16%). It moved their changes of work function, which depend strongly on the packing, by about 0.14 eV (12%) on average, and by up to 1.6 eV. Finer k-points moved 16 layers' energies by at most 0.02 eV (0.3% on average). The layer is a perfect crystal with at most three molecules in its cell, on a flat face. So small a cell can space the heads unevenly, which overstates a layer's crowding. A real layer has disordered chains, domains and pinholes, and may rebuild the face, as thiolates do on Cu, Ag and Au by binding adatoms. The search started from the stated form of the head, with acidic protons free to move, so another form may be lower. No barrier to forming the layer, or to its falling apart, was calculated. The energies leave out the entropy that a gas loses on binding, and any solvent, so they don't by themselves say which density forms. ", "face": {"name": "bare tetragonal SrTiO₃(001), TiO₂-ended", "made": "The slab was cut from the bulk crystal, with 5 planes, of which the lowest 2 are held. Its back is bare and relaxed. It keeps the lattice constants of r²SCAN+rVV10, and was relaxed again in each layer's own cell.", "caveat": "This slab is the plain cut of the crystal's low-temperature form, and leaves out any reconstruction of the real face."}, "molecule": {"formula": "C₁₈H₃₉N", "smiles": "NCCCCCCCCCCCCCCCCCC", "R": "octadecyl"}, "equation": "R–NH₂ → RNH₂*", "notation": "* marks what is on the face, and a negative energy is downhill from the clean face and the gas. A tilt is from the face's normal, and the thickness runs from the clean face's highest atom to each molecule's highest, both other than H, and is averaged over the cell's molecules. The change of work function is that of the vacuum level over the face, against that under the slab. It leaves out band bending.", "layers": [{"molecules_per_nm²": 4.95, "area_per_molecule_Å²": 20.2, "molecules_in_the_cell": 3, "k_points": "3×2", "energy_of_the_equation_per_molecule_eV": {"rev-vdW-DF2": -2.48, "r²SCAN+rVV10": -2.61, "optB88-vdW": -3.18, "BEEF-vdW": -1.86}, "energy_per_area_in_rev-vdW-DF2_eV_per_nm²": -12.3, "change_of_work_function_eV": {"rev-vdW-DF2": -2.68, "r²SCAN+rVV10": -2.67, "optB88-vdW": -2.68, "BEEF-vdW": -2.67}, "tilt_of_each_tail_degrees": [32, 31, 32], "thickness_Å": 21.6, "gauche_bonds_within_the_cell's_tails": 0, "each_molecule's_bonds_to_the_face_Å": ["N–Ti 2.26", "N–Ti 2.32", "N–Ti 2.31"], "packings_relaxed_with_the_potential": 236, "DFT's_other_packings_above_it_eV_per_molecule": [0.0, 0.0]}, {"molecules_per_nm²": 3.3, "area_per_molecule_Å²": 30.3, "molecules_in_the_cell": 1, "k_points": "3×3", "energy_of_the_equation_per_molecule_eV": {"rev-vdW-DF2": -2.62, "r²SCAN+rVV10": -2.73, "optB88-vdW": -3.3, "BEEF-vdW": -2.12}, "energy_per_area_in_rev-vdW-DF2_eV_per_nm²": -8.6, "change_of_work_function_eV": {"rev-vdW-DF2": -2.09, "r²SCAN+rVV10": -2.09, "optB88-vdW": -2.09, "BEEF-vdW": -2.09}, "tilt_of_each_tail_degrees": [54], "thickness_Å": 15.2, "gauche_bonds_within_the_cell's_tails": 0, "each_molecule's_bonds_to_the_face_Å": ["N–Ti 2.24"], "packings_relaxed_with_the_potential": 240, "DFT's_other_packings_above_it_eV_per_molecule": [0.02, 0.02]}], "between_the_densities": {"molecules_per_nm²_with_the_lowest_energy_per_molecule": {"rev-vdW-DF2": 3.3, "r²SCAN+rVV10": 3.3, "optB88-vdW": 3.3, "BEEF-vdW": 3.3}, "one_density_is_within_0.05_eV_of_the_lowest_in_every_method": true, "energy_of_each_added_molecule_eV": {"from 3.30 to 4.95 per nm²": {"rev-vdW-DF2": -2.2, "r²SCAN+rVV10": -2.4, "optB88-vdW": -2.9, "BEEF-vdW": -1.3}}, "note": "An added molecule's energy is a small difference between two layers, which magnifies their errors several times."}, "structure_of_one_layer": {"molecules_per_nm²": 4.95, "cell_Å": [[5.502, 0.0, 0.0], [0.0, 11.005, 0.0], [0.0, 0.0, 54.0]], "atoms_Å": ["Ti 2.75 2.67 1.09 held", "Ti 5.50 10.92 1.09 held", "O 1.37 1.44 1.02 held", "O 4.13 4.18 1.00 held", "O 4.11 1.43 1.01 held", "O 1.38 4.19 1.01 held", "Sr 5.50 2.71 2.84 held", "Sr 2.74 10.96 2.84 held", "O 2.76 2.79 2.94 held", "O 5.49 0.02 2.94 held", "Ti 5.54 10.93 4.94", "Ti 2.78 2.71 4.93", "O 3.94 4.30 4.89", "O 1.51 1.26 4.90", "O 1.20 4.00 4.89", "O 4.26 1.54 5.01", "Sr 2.84 11.04 6.92", "Sr 5.55 2.72 6.99", "O 0.14 -0.09 6.92", "O 2.66 2.83 6.89", "Ti 2.85 2.73 8.80", "Ti 5.66 10.94 8.86", "O 1.35 1.37 8.90", "O 4.08 4.16 8.87", "O 4.11 1.41 8.72", "O 1.31 4.17 8.93", "Ti 2.75 8.17 1.09 held", "Ti 5.50 5.42 1.09 held", "O 1.37 6.94 1.02 held", "O 4.13 9.68 1.00 held", "O 4.11 6.93 1.01 held", "O 1.38 9.69 1.01 held", "Sr 5.50 8.21 2.84 held", "Sr 2.74 5.46 2.84 held", "O 2.76 8.29 2.94 held", "O 5.49 5.52 2.94 held", "Ti 5.50 5.42 4.94", "Ti 2.76 8.20 4.89", "O 3.98 9.81 4.92", "O 1.50 6.76 4.93", "O 1.22 9.50 4.83", "O 4.25 7.05 4.94", "Sr 2.76 5.48 6.97", "Sr 5.50 8.22 6.91", "O -0.05 5.45 6.88", "O 2.66 8.39 6.85", "Ti 2.79 8.26 8.68", "Ti 5.56 5.48 8.80", "O 1.32 6.92 8.66", "O 4.09 9.63 8.76", "O 4.03 6.91 8.81", "O 1.37 9.60 9.19", "N 2.64 2.76 11.05", "C 3.75 3.38 11.79", "C 3.76 3.16 13.29", "C 4.97 3.84 13.95", "C 5.01 3.72 15.47", "C 6.22 4.42 16.09", "C 6.22 4.38 17.62", "C 7.42 5.09 18.24", "C 7.40 5.07 19.77", "C 8.59 5.78 20.41", "C 8.56 5.76 21.93", "C 9.74 6.47 22.58", "C 9.71 6.45 24.10", "C 10.90 7.16 24.75", "C 10.86 7.14 26.28", "C 12.05 7.85 26.92", "C 12.02 7.85 28.44", "C 13.21 8.57 29.07", "C 13.15 8.65 30.59", "H 2.43 1.80 11.36", "H 1.78 3.31 11.09", "H 3.71 4.46 11.55", "H 4.70 3.04 11.33", "H 2.83 3.56 13.74", "H 3.77 2.08 13.52", "H 4.98 4.91 13.68", "H 5.90 3.41 13.52", "H 5.02 2.65 15.76", "H 4.08 4.14 15.89", "H 6.23 5.48 15.75", "H 7.15 3.97 15.71", "H 6.20 3.33 17.96", "H 5.29 4.84 17.99", "H 7.45 6.14 17.89", "H 8.35 4.62 17.88", "H 6.46 5.54 20.13", "H 7.36 4.02 20.12", "H 9.53 5.31 20.05", "H 8.63 6.83 20.05", "H 7.62 6.24 22.28", "H 8.51 4.71 22.29", "H 10.68 6.00 22.23", "H 9.78 7.52 22.23", "H 9.66 5.40 24.46", "H 8.77 6.93 24.45", "H 10.94 8.20 24.40", "H 11.84 6.68 24.40", "H 10.81 6.09 26.64", "H 9.92 7.62 26.62", "H 12.99 7.37 26.57", "H 12.10 8.89 26.55", "H 11.98 6.81 28.82", "H 11.08 8.33 28.79", "H 14.14 8.06 28.76", "H 13.27 9.59 28.65", "H 13.10 7.65 31.04", "H 12.25 9.21 30.92", "H 14.03 9.17 31.01", "N 4.69 11.09 10.96", "C 4.93 10.45 12.25", "C 6.10 11.11 12.99", "C 6.07 10.86 14.50", "C 7.20 11.59 15.24", "C 7.13 11.47 16.76", "C 8.28 12.20 17.45", "C 8.24 12.14 18.98", "C 9.41 12.88 19.63", "C 9.39 12.84 21.16", "C 10.57 13.58 21.80", "C 10.55 13.55 23.33", "C 11.72 14.28 23.98", "C 11.69 14.24 25.50", "C 12.87 14.96 26.16", "C 12.83 14.92 27.69", "C 14.00 15.63 28.36", "C 13.94 15.60 29.88", "C 15.13 16.30 30.55", "H 3.85 10.72 10.49", "H 4.56 12.10 11.05", "H 5.13 9.38 12.07", "H 4.03 10.51 12.90", "H 7.05 10.76 12.55", "H 6.05 12.20 12.81", "H 6.11 9.78 14.71", "H 5.10 11.21 14.90", "H 7.18 12.66 14.96", "H 8.18 11.20 14.88", "H 7.15 10.40 17.05", "H 6.17 11.88 17.12", "H 8.28 13.26 17.13", "H 9.25 11.79 17.10", "H 8.24 11.09 19.31", "H 7.29 12.58 19.34", "H 10.36 12.44 19.27", "H 9.42 13.93 19.29", "H 8.44 13.29 21.52", "H 9.38 11.79 21.50", "H 11.52 13.13 21.44", "H 10.58 14.63 21.46", "H 9.60 13.99 23.69", "H 10.54 12.49 23.67", "H 11.74 15.33 23.63", "H 12.67 13.83 23.62", "H 11.68 13.19 25.84", "H 10.75 14.69 25.86", "H 12.89 16.02 25.82", "H 13.82 14.51 25.81", "H 11.88 15.38 28.03", "H 12.80 13.87 28.02", "H 14.04 16.68 28.01", "H 14.95 15.17 28.02", "H 13.00 16.07 30.22", "H 13.89 14.55 30.22", "H 15.19 17.36 30.24", "H 16.08 15.82 30.26", "H 15.05 16.27 31.64", "N 0.15 6.31 10.95", "C 1.39 6.17 11.72", "C 1.58 7.23 12.82", "C 2.77 6.94 13.73", "C 2.87 7.90 14.92", "C 4.00 7.57 15.89", "C 4.05 8.51 17.10", "C 5.17 8.20 18.08", "C 5.18 9.14 19.29", "C 6.32 8.87 20.27", "C 6.32 9.81 21.47", "C 7.46 9.56 22.45", "C 7.46 10.51 23.65", "C 8.62 10.27 24.62", "C 8.61 11.21 25.82", "C 9.76 10.95 26.79", "C 9.76 11.87 28.01", "C 10.88 11.56 29.00", "C 10.88 12.48 30.22", "H -0.68 6.18 11.54", "H 0.08 7.25 10.53", "H 2.22 6.20 10.99", "H 1.39 5.17 12.18", "H 1.69 8.22 12.34", "H 0.66 7.28 13.43", "H 3.71 7.00 13.15", "H 2.70 5.90 14.11", "H 1.91 7.87 15.48", "H 2.98 8.93 14.55", "H 4.97 7.62 15.35", "H 3.90 6.53 16.24", "H 3.08 8.46 17.63", "H 4.15 9.55 16.74", "H 6.15 8.27 17.56", "H 5.08 7.16 18.43", "H 5.25 10.19 18.94", "H 4.21 9.06 19.82", "H 6.26 7.82 20.63", "H 7.29 8.95 19.74", "H 6.36 10.86 21.12", "H 5.35 9.72 22.01", "H 7.42 8.52 22.81", "H 8.43 9.66 21.91", "H 6.50 10.41 24.19", "H 7.50 11.56 23.29", "H 9.58 10.37 24.07", "H 8.58 9.22 24.98", "H 7.65 11.11 26.36", "H 8.66 12.26 25.47", "H 9.72 9.90 27.13", "H 10.73 11.06 26.26", "H 8.78 11.80 28.53", "H 9.84 12.93 27.68", "H 10.79 10.51 29.32", "H 11.85 11.63 28.48", "H 9.94 12.39 30.78", "H 11.01 13.53 29.93", "H 11.70 12.23 30.92"]}, "run_times": ["rev-vdW-DF2 relaxation of a molecule in VASP, with the learned potential PET-MAD-S choosing the steps, 2 runs (58 atoms): 467 to 495 s each on 32 vCPUs (AMD EPYC).", "single points of a molecule in VASP, in rev-vdW-DF2, optB88-vdW, BEEF-vdW (58 atoms): 461 s on 32 vCPUs (AMD EPYC).", "single points of a molecule in VASP, in r²SCAN+rVV10 (58 atoms): 605 s on 32 vCPUs (AMD EPYC).", "search over packings with the learned potential PET-MAD-S and D3, 6 runs (82 to 226 atoms): 345 to 1,915 s each on 32 vCPUs (AMD EPYC, Intel Xeon).", "rev-vdW-DF2 relaxation in VASP, with the learned potential PET-MAD-S choosing the steps, 8 runs (52 to 226 atoms): 489 to 5,438 s each on 32 vCPUs (AMD EPYC, Intel Xeon).", "single points in VASP, in rev-vdW-DF2, optB88-vdW, BEEF-vdW, 3 runs (52 to 226 atoms): 442 to 2,204 s each on 32 vCPUs (AMD EPYC).", "single points in VASP, in r²SCAN+rVV10, 4 runs (26 to 226 atoms): 527 to 2,474 s each on 32 vCPUs (AMD EPYC).", "single points in VASP, in rev-vdW-DF2, with spin, 2 runs (84 to 226 atoms): 499 to 2,286 s each on 32 vCPUs (AMD EPYC).", "search over packings with the learned potential PET-MAD-S and D3, 6 runs (36 to 84 atoms): 133 to 550 s each on 16 vCPUs (AMD EPYC, Intel Xeon).", "rev-vdW-DF2 relaxation in VASP, with the learned potential PET-MAD-S choosing the steps, 2 runs (26 atoms): 502 to 522 s each on 16 vCPUs (AMD EPYC).", "single points in VASP, in rev-vdW-DF2, optB88-vdW, BEEF-vdW (26 atoms): 754 s on 16 vCPUs (AMD EPYC)."]}